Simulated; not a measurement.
{"formula": "K2LiLuAs2", "space_group": "Ibam", "property": "orbital make-up of the electronic states", "method": {"name": "r²SCAN+rVV10, with Löwdin's projections of the states", "program": "our DFT code", "known_error": "In our tests on 61 crystals, our DFT code and VASP agreed within 0.05 eV on a centre and 1 point on a share nine times in ten, but another choice of orbitals often changes a share by 10 to 60% of itself, and typically moves a centre by 0.1 eV, or by 0.3 for an early metal's d and 0.7 for a metal's p."}, "notes": ["Our DFT code projects the states on free atoms' orbitals, made orthogonal by Löwdin's method, and our own script averages over energy, so counts and shares are approximate.", "A shell's centre is the mean energy of the middle 80% of its filled states, over all its element's atoms, and its marks are the means around their 10% and 90% points. Its count includes its share of the bonds, so a formally empty shell has one too.", "Energies are from the valence-band top, and states are counted down to −12 eV, or −17 for K 3p, Lu 5d, As 4s and As 4p. A shell may have gaps between its marks, so its centre is a mean and needn't be a level. Weight in a distant band can pull a mark far out, and the centre too.", "The shares of the highest filled and the lowest empty state are means over any states that are degenerate with them. Those within 0.3 eV can differ, since a flatter band nearby can outweigh that state.", "The rest of the states lies in shells that aren't named, such as most elements' outer s, or in no orbital, as between the atoms. Most metals' empty p shells aren't projected on, so their neighbours' counts and shares take in part of that weight.", "The d shell of Lu is wide enough to take in part of the neighbours' states, so its weight in the filled states can be too high.", "r²SCAN puts Lu's filled 4f levels too high, so their centre is too shallow.", "These states are calculated without spin–orbit coupling, which would split Lu 4f.", "The remaining notes are on the crystal's structure and ground state.", "The gap in r²SCAN+rVV10 is typically 20 to 30% too narrow, by our tests."], "values": {"filled_shells": {"K 3p": {"electrons_per_atom": 6.0, "centre_eV": -14.53, "lower_mark_eV": -14.6, "upper_mark_eV": -14.5}, "Lu 5d": {"electrons_per_atom": 2.0, "centre_eV": null, "lower_mark_eV": null, "upper_mark_eV": -0.8}, "Lu 4f": {"electrons_per_atom": 14.0, "centre_eV": -4.34, "lower_mark_eV": -4.4, "upper_mark_eV": -4.3}, "As 4s": {"electrons_per_atom": 1.6, "centre_eV": -9.45, "lower_mark_eV": -9.8, "upper_mark_eV": -8.7}, "As 4p": {"electrons_per_atom": 4.4, "centre_eV": -1.31, "lower_mark_eV": -2.5, "upper_mark_eV": -0.7}}, "shares_within_0.3_eV_of_the_valence_band_top_percent": {"As 4p": 90, "Lu 5d": 4, "the rest": 5}, "shares_within_0.3_eV_of_the_conduction_band_bottom_percent": {"Lu 5d": 63, "As 4p": 6, "As 4s": 4, "the rest": 27}, "shares_of_the_highest_filled_state_percent": {"As 4p": 95, "the rest": 4}, "shares_of_the_lowest_empty_state_percent": {"Lu 5d": 64, "As 4p": 7, "As 4s": 3, "the rest": 27}}, "structure": {"cell": {"a": 6.686, "b": 14.92, "c": 6.78}, "sites": [["K", "8j", 0.2075, 0.1803, 0], ["Li", "4a", 0, 0, 0.25], ["Lu", "4b", 0.5, 0, 0.25], ["As", "8j", 0.2425, 0.4053, 0]], "relaxed_in": "r²SCAN+rVV10", "starting_structure": "a guess, made by putting other elements into another crystal's structure, and relaxing or resizing it with learned potentials"}, "ground_state": {"method": "r²SCAN+rVV10", "program": "our DFT code", "energy_above_hull_meV_per_atom": 0, "magnetic_order": "none"}, "notes_on_the_results": {"notes": ["Part of Lu 5d lies far down, among the s bands, which pull its lower mark down to −9.0 eV, and can pull its centre too, which comes out at −2.20 eV, so neither is given as a value.", "The highest energy at which K 3p holds most of the states is −14.40 eV, and the next band begins 4.35 eV above that."]}, "run_times": {"this_property": ["Our DFT code, r²SCAN+rVV10 single point with density of states (12 atoms, 4×4×4 k-mesh, 9×9×9 k-mesh for the density of states): 39 s on 16 vCPUs (Intel Xeon)."]}}